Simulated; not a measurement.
{"formula": "Ge2P2S6", "space_group": "Pc", "property": "Raman spectrum", "method": {"name": "harmonic modes at Γ, from force constants by displacements in r²SCAN+rVV10, and Born charges and Raman tensors by perturbation theory in r²SCAN, with Placzek's formula for a powder's areas at 532 nm and 300 K, off resonance", "program": "The DFT code, with our own scripts for the modes, their symmetries and their areas", "known_error": "In our tests on 40 insulators, half of 110 measured Raman lines were met within 1.4%, and nine in ten within 7%; the line of largest area was the one that is measured strongest in 8 of 10 crystals (whose spectra we took from memory), and no efficiency was set against a measured one."}, "notes": ["Strongest means of largest area. Widths aren't calculated, and a narrow line may stand taller.", "Only a few kinds of bond are examined in naming a mode's motion, so it may also stretch others.", "Polar modes are given at their transverse frequencies, with only the Raman area that is scattered within about 15 cm⁻¹ of those. Their longitudinal and oblique waves scatter at other frequencies, and are left out of the lines, the total and the shares.", "Stability away from Γ wasn't calculated.", "The remaining notes are on the crystal's structure and ground state.", "The gap in r²SCAN+rVV10 is typically 20 to 30% too narrow, by our tests."], "caution": "Some of these results are doubtful; see the notes after them.", "values": {"lines_allowed_by_symmetry": 57, "strongest_line_cm-1": 62, "strongest_line_percent_of_area": 14, "strongest_line_efficiency_1e-9_per_cm_per_sr": 1600, "total_efficiency_1e-9_per_cm_per_sr": 12000, "lines": [{"frequency_cm-1": 48, "symmetry": "A′", "area_percent_of_strongest": null, "kinetic_energy_and_motion": "Ge 57%, S 35%"}, {"frequency_cm-1": 51, "symmetry": "A″", "area_percent_of_strongest": 2, "kinetic_energy_and_motion": "S 48%, Ge 39%"}, {"frequency_cm-1": 62, "symmetry": "A′", "area_percent_of_strongest": 100, "kinetic_energy_and_motion": "Ge 58%, S 38%"}, {"frequency_cm-1": 66, "symmetry": "A″", "area_percent_of_strongest": 24, "kinetic_energy_and_motion": "S 52%, Ge 41%"}, {"frequency_cm-1": 72, "symmetry": "A″", "area_percent_of_strongest": 12, "kinetic_energy_and_motion": "Ge 62%, S 33%"}, {"frequency_cm-1": 76, "symmetry": "A″", "area_percent_of_strongest": 11, "kinetic_energy_and_motion": "Ge 51%, S 39%"}, {"frequency_cm-1": 77, "symmetry": "A′", "area_percent_of_strongest": 36, "kinetic_energy_and_motion": "S 48%, Ge 42%"}, {"frequency_cm-1": 84, "symmetry": "A′", "area_percent_of_strongest": 31, "kinetic_energy_and_motion": "Ge 60%, S 35%"}, {"frequency_cm-1": 91, "symmetry": "A″", "area_percent_of_strongest": 12, "kinetic_energy_and_motion": "Ge 78%, S 21%"}, {"frequency_cm-1": 96, "symmetry": "A′", "area_percent_of_strongest": 19, "kinetic_energy_and_motion": "S 63%, Ge 36%"}, {"frequency_cm-1": 106, "symmetry": "A″", "area_percent_of_strongest": 17, "kinetic_energy_and_motion": "S 81%, Ge 16%"}, {"frequency_cm-1": 113, "symmetry": "A″", "area_percent_of_strongest": 6, "kinetic_energy_and_motion": "S 58%, Ge 38%"}, {"frequency_cm-1": 116, "symmetry": "A′", "area_percent_of_strongest": 9, "kinetic_energy_and_motion": "S 64%, Ge 31%"}, {"frequency_cm-1": 116, "symmetry": "A″", "area_percent_of_strongest": 13, "kinetic_energy_and_motion": "S 75%, Ge 23%"}, {"frequency_cm-1": 121, "symmetry": "A′", "area_percent_of_strongest": 12, "kinetic_energy_and_motion": "S 70%, Ge 25%"}, {"frequency_cm-1": 128, "symmetry": "A′", "area_percent_of_strongest": 15, "kinetic_energy_and_motion": "S 58%, Ge 37%"}, {"frequency_cm-1": 130, "symmetry": "A″", "area_percent_of_strongest": 8, "kinetic_energy_and_motion": "S 50%, Ge 39%"}, {"frequency_cm-1": 140, "symmetry": "A′", "area_percent_of_strongest": 5, "kinetic_energy_and_motion": "S 78%, Ge 17%"}, {"frequency_cm-1": 141, "symmetry": "A″", "area_percent_of_strongest": 14, "kinetic_energy_and_motion": "S 83%"}, {"frequency_cm-1": 158, "symmetry": "A′", "area_percent_of_strongest": 18, "kinetic_energy_and_motion": "S 47%, Ge 35%, P 17%"}, {"frequency_cm-1": 158, "symmetry": "A″", "area_percent_of_strongest": 12, "kinetic_energy_and_motion": "S 49%, Ge 30%, P 21%"}, {"frequency_cm-1": 171, "symmetry": "A′", "area_percent_of_strongest": 20, "kinetic_energy_and_motion": "S 55%, Ge 35%"}, {"frequency_cm-1": 171, "symmetry": "A″", "area_percent_of_strongest": 7, "kinetic_energy_and_motion": "S 81%"}, {"frequency_cm-1": 176, "symmetry": "A′", "area_percent_of_strongest": 23, "kinetic_energy_and_motion": "S 81%"}, {"frequency_cm-1": 181, "symmetry": "A″", "area_percent_of_strongest": 1, "kinetic_energy_and_motion": "S 47%, Ge 38%, P 16%"}, {"frequency_cm-1": 186, "symmetry": "A″", "area_percent_of_strongest": 5, "kinetic_energy_and_motion": "S 74%"}, {"frequency_cm-1": 190, "symmetry": "A′", "area_percent_of_strongest": 2, "kinetic_energy_and_motion": "S 69%, P 22%"}, {"frequency_cm-1": 214, "symmetry": "A′", "area_percent_of_strongest": 31, "kinetic_energy_and_motion": "S 79%"}, {"frequency_cm-1": 215, "symmetry": "A″", "area_percent_of_strongest": 13, "kinetic_energy_and_motion": "S 82%"}, {"frequency_cm-1": 224, "symmetry": "A′", "area_percent_of_strongest": 9, "kinetic_energy_and_motion": "S 80%"}, {"frequency_cm-1": 230, "symmetry": "A″", "area_percent_of_strongest": 3, "kinetic_energy_and_motion": "S 68%, Ge 17%"}, {"frequency_cm-1": 231, "symmetry": "A′", "area_percent_of_strongest": 32, "kinetic_energy_and_motion": "S 77%"}, {"frequency_cm-1": 234, "symmetry": "A″", "area_percent_of_strongest": 10, "kinetic_energy_and_motion": "S 81%"}, {"frequency_cm-1": 238, "symmetry": "A′", "area_percent_of_strongest": 8, "kinetic_energy_and_motion": "S 86%"}, {"frequency_cm-1": 254, "symmetry": "A″", "area_percent_of_strongest": 5, "kinetic_energy_and_motion": "S 90%"}, {"frequency_cm-1": 255, "symmetry": "A′", "area_percent_of_strongest": 4, "kinetic_energy_and_motion": "S 77%, P 21%"}, {"frequency_cm-1": 260, "symmetry": "A″", "area_percent_of_strongest": 2, "kinetic_energy_and_motion": "S 78%, P 19%"}, {"frequency_cm-1": 280, "symmetry": "A′", "area_percent_of_strongest": 11, "kinetic_energy_and_motion": "S 70%, P 23%"}, {"frequency_cm-1": 283, "symmetry": "A″", "area_percent_of_strongest": 5, "kinetic_energy_and_motion": "S 76%, P 17%"}, {"frequency_cm-1": 293, "symmetry": "A″", "area_percent_of_strongest": 5, "kinetic_energy_and_motion": "S 73%"}, {"frequency_cm-1": 294, "symmetry": "A′", "area_percent_of_strongest": 13, "kinetic_energy_and_motion": "S 80%"}, {"frequency_cm-1": 312, "symmetry": "A′", "area_percent_of_strongest": 18, "kinetic_energy_and_motion": "S 84%"}, {"frequency_cm-1": 315, "symmetry": "A″", "area_percent_of_strongest": 3, "kinetic_energy_and_motion": "S 84%"}, {"frequency_cm-1": 379, "symmetry": "A″", "area_percent_of_strongest": 4, "kinetic_energy_and_motion": "S 79%, P 20%"}, {"frequency_cm-1": 380, "symmetry": "A′", "area_percent_of_strongest": 81, "kinetic_energy_and_motion": "S 78%, P 21%"}, {"frequency_cm-1": 442, "symmetry": "A″", "area_percent_of_strongest": "<1", "kinetic_energy_and_motion": "S 77%, P 22%; stretches P–S"}, {"frequency_cm-1": 445, "symmetry": "A′", "area_percent_of_strongest": "<1", "kinetic_energy_and_motion": "S 80%, P 20%; stretches P–S"}, {"frequency_cm-1": 543, "symmetry": "A′", "area_percent_of_strongest": 13, "kinetic_energy_and_motion": "P 70%, S 29%; stretches P–S"}, {"frequency_cm-1": 545, "symmetry": "A″", "area_percent_of_strongest": 2, "kinetic_energy_and_motion": "P 72%, S 28%; stretches P–S"}, {"frequency_cm-1": 559, "symmetry": "A′", "area_percent_of_strongest": 5, "kinetic_energy_and_motion": "P 62%, S 37%; stretches P–S"}, {"frequency_cm-1": 562, "symmetry": "A″", "area_percent_of_strongest": "<1", "kinetic_energy_and_motion": "P 63%, S 36%; stretches P–S"}, {"frequency_cm-1": 567, "symmetry": "A′", "area_percent_of_strongest": 1, "kinetic_energy_and_motion": "P 64%, S 35%; stretches P–S"}, {"frequency_cm-1": 571, "symmetry": "A″", "area_percent_of_strongest": 1, "kinetic_energy_and_motion": "P 63%, S 36%; stretches P–S"}, {"frequency_cm-1": 574, "symmetry": "A′", "area_percent_of_strongest": 3, "kinetic_energy_and_motion": "P 63%, S 37%; stretches P–S"}, {"frequency_cm-1": 576, "symmetry": "A″", "area_percent_of_strongest": "<1", "kinetic_energy_and_motion": "P 63%, S 37%; stretches P–S"}, {"frequency_cm-1": 597, "symmetry": "A′", "area_percent_of_strongest": 3, "kinetic_energy_and_motion": "P 65%, S 35%; stretches P–S"}, {"frequency_cm-1": 617, "symmetry": "A″", "area_percent_of_strongest": 3, "kinetic_energy_and_motion": "P 64%, S 36%; stretches P–S"}], "optical_modes_by_where_symmetry_allows_them": {"Raman and infrared": "28A′ + 29A″"}, "mean_electronic_permittivity": 6.33}, "structure": {"cell": {"a": 6.398, "b": 7.442, "c": 11.456, "beta": 123.29}, "sites": [["Ge", "2a", 0, 0.0947, 0], ["Ge", "2a", 0.4294, 0.3554, 0.4645], ["P", "2a", 0.8321, 0.1365, 0.2346], ["P", "2a", 0.8292, 0.3556, 0.3659], ["S", "2a", 0.0524, 0.4567, 0.8591], ["S", "2a", 0.2018, 0.0715, 0.3388], ["S", "2a", 0.4757, 0.4519, 0.276], ["S", "2a", 0.649, 0.0689, 0.7574], ["S", "2a", 0.6759, 0.2262, 0.0384], ["S", "2a", 0.9667, 0.2328, 0.5529]], "relaxed_in": "r²SCAN+rVV10", "starting_structure": "a guess, made by putting other elements into another crystal's structure, and relaxing or resizing it with learned potentials"}, "ground_state": {"method": "r²SCAN+rVV10", "program": "dft", "energy_above_hull_meV_per_atom": 19, "magnetic_order": "none"}, "notes_on_the_results": {"notes": ["Its lines under 50 cm⁻¹ aren't counted among the strongest, in the shares or in the efficiencies. They lie close to the laser's own line, and their areas go nearly as the inverse square of an unsure frequency. As calculated, and in percent of the strongest line above 50 cm⁻¹, the area is 84 at 48 cm⁻¹.", "The line at 380 cm⁻¹ is 81% as strong as the strongest, so a small error could make them change places.", "In the vibration at 62 cm⁻¹, with the largest move of an atom taken as 0.1 Å, the first-order changes of length include −0.01 to +0.04 Å for Ge–S (2.44 to 2.55 Å long, and changing most at 2.54).", "For the three strongest lines above 50 cm⁻¹, the sites with at least 15% of the kinetic energy are: Ge1 (42%) and Ge2 (15%) in the A′ line at 62 cm⁻¹; S6 (18%) and S3 (15%) in the A′ line at 380 cm⁻¹; Ge1 (28%) in the A′ line at 77 cm⁻¹. An element's sites are numbered in the structure's order.", "With a least direct gap of only 2.41 eV in r²SCAN+rVV10, the Raman strengths are rough, and in our test a gap of 1.2 eV gave ZnO the wrong strongest line. They grow fast as a gap narrows, so any error in the gap shows in them, and a laser of 2.33 eV that is near the real gap, or above it, gives other strengths, by resonance."]}, "run_times": {"this_property": ["r²SCAN+rVV10 finite-difference Γ-point phonons with their ground state (20 atoms, 36 k-points): 6.3 min on 16 vCPUs (Intel Xeon).", "r²SCAN DFPT permittivity and Born charges with their ground state (20 atoms, 36 k-points, further k-points of its own for the field's response): 48 s on 16 vCPUs (Intel Xeon).", "r²SCAN DFPT Raman tensors and χ⁽²⁾ with their ground state (20 atoms, 24 k-points, 60-point k-mesh for the density and further k-points of its own for the field's response): 4.8 min on 16 vCPUs (Intel Xeon).", "Together these used 3.2 vCPU-hours."]}}